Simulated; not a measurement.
{"material": "Pm-3m LuPd(100) on Cmcm Gd₃NbO₇(010)", "family": "metals on semiconductors and insulators", "design": {"substrate": "Gd3NbO7", "film": "LuPd", "fit": 1}, "method": "One abrupt interface between two stoichiometric slabs in vacuum, at 0 K, with the film strained to the substrate. Indices are on the axes of each space group's standard setting. Each crystal was relaxed beforehand in r²SCAN+rVV10 in VASP. The learned potential PET-MAD ranked its faces and endings, and with D3 chose the arrangement, and but for magnetic metals and some other magnets set the film's thinning and inner displacements and each slab's far face, which DFT holds as they are. r²SCAN+rVV10 in our DFT code (PAW, 480 eV, dipole correction) relaxed up to 6 Å on each side of the interface, and the same atoms of each slab alone, for up to three pairs of endings. The values are those of the pair with the highest work of separation less the cost of its two cuts, which is the potential's. Band edges are those of the unstrained bulk crystals in HSE06, plus any spin–orbit shift from r²SCAN in VASP, lined up by the atoms' potentials in each slab's middle, and followed to the interface along any field there.", "check_against_measurements": {"summary": "The barriers were compared with published measurements on 249 pairs, whatever face was measured and with a pair's two barriers related by its measured gap, and were 0.45 eV off for electrons and 0.53 for holes (root mean square), with the largest misses on wide gaps. Their differences between two substrates under one metal beat predicting none, though for electrons only narrowly without the gaps of over 5 eV, but those between two metals on one substrate didn't: they were 0.44 eV off against 0.38, though 70% of those measured at 0.2 eV or more had the right sign. The works were compared with those of 62 pairs, mostly from liquid drops on ceramics or glass and then raised by 28% (the median by which the solid metals' calculated surface energies exceed their liquids' measured surface tensions), and were 0.76 J/m² too high on average, most of all on nitrides, SiC and diamond, and their differences were worse than predicting none (1.04 against 0.54 J/m²). The dipole is unchecked. Where two metals' barriers were calculated to differ by 0.65 eV or more, the measured difference was typically a third of that, so a ranking of metals is the calculation's, and may not hold in real contacts. The 25 electron barriers that were calculated at 0.6 eV or less, with 1.5 eV or more for holes, were 0.5 eV too low on average. About a fifth of the library was added after this comparison: most of its magnets, ordered alloys and semimetals, every crystal of over 24 atoms, and those with Pr, Nd or a noble gas. Eleven electron barriers with those metals, seven of them Cr's, were then 0.77 eV off, or 0.43 without Cr on BN, which was 2.2 eV too low. Three more were stopped unfinished.", "properties": {"electron barrier": {"bar": "missed, with an error in a change of substrate of 0.63 eV, against a bar of 0.40 and 1.31 for predicting no change", "least_change_taken_as_resolved": "0.65 eV"}, "hole barrier": {"bar": "missed, with an error in a change of substrate of 0.80 eV, against a bar of 0.40 and 1.71 for predicting no change", "least_change_taken_as_resolved": "0.8 eV"}}, "failed": {"a barrier's change between two metals on one substrate": "an error of 0.44 eV, against a bar of 0.40 and 0.38 for predicting no change", "work of separation": "an error in a change of 1.04 J/m², against a bar of 0.45 and 0.54 for predicting no change"}}, "warnings": ["The 4f electrons of Gd and Lu are held in the core, as for a trivalent atom, by pslibrary's PAW files with an added f projector that was set by agreement with VASP.", "Nothing tests whether the two crystals would react, or whether this interface could be grown. Other faces, endings or oxygen contents can give very different values."], "caution": "Some of these results are doubtful; see the notes after them.", "substrate": {"formula": "Gd3NbO7", "space_group": "Cmcm", "lattice_lengths_A": [7.429, 10.543, 7.512], "face": "(010)", "cells_in_the_ending": 1, "outer_planes_before_relaxing": "O, Gd₂ at 1.4 Å, O₅ at 2.5 Å", "hse06_gap_eV": 4.26, "r2scan_rvv10_gap_without_spin_orbit_coupling_eV": 3.24, "spin_orbit_coupling_included": true, "bare_ionisation_energy_eV": 6.92, "bare_electron_affinity_eV": 2.66}, "film": {"formula": "LuPd", "space_group": "Pm-3m", "lattice_lengths_A": [3.395, 3.395, 3.395], "face": "(100)", "cells_in_the_ending": 1, "outer_planes_before_relaxing": "Lu, Pd at 1.7 Å", "note": "The lattice lengths are the unstrained crystal's, and the bare levels the strained film's.", "bare_work_function_eV": 3.79}, "fit": "5 cells of LuPd(100) on 1 of Gd₃NbO₇(010), with [02-1] along [100], in 55.8 Å² and 128 atoms; the film is strained by −1.1% and −2.1% in the plane and +2.0% along its normal", "values": {"electron_barrier_eV": 0.67, "hole_barrier_eV": 3.59, "work_of_separation_J_per_m2": 1.34, "shortest_distance_across_A": 2.17, "interface_dipole_eV": 0.46}, "standard_errors": {}, "definitions": {"electron_barrier_eV": "The substrate's conduction edge less the Fermi level.", "hole_barrier_eV": "The Fermi level less the substrate's valence edge.", "work_of_separation_J_per_m2": "The energy to part the interface into two relaxed slabs, with the film still strained.", "shortest_distance_across_A": "The shortest distance between an atom of the substrate and one of the film.", "interface_dipole_eV": "How far joining raises the film's levels against the substrate's, from where a common vacuum level puts them."}, "search": ["the learned potential PET-MAD, with D3's dispersion, relaxed 32 placings of 2 pairs of endings, and has a work of separation of 1.48 J/m² for this one", "Gd₃NbO₇ ends, before relaxing and in one cell of its face, in O, Gd₂ at 1.4 Å, O₅ at 2.5 Å", "LuPd ends, before relaxing and in one cell of its face, in Lu, Pd at 1.7 Å", "the potential has no spin, and was given Y in place of Gd"], "other_endings": ["in the same DFT with LuPd ending in Pd, Lu at 1.7 Å, which ranks 0.18 J/m² behind: electron barrier 0.98 eV, hole barrier 3.28 eV, dipole +0.93 eV and work of separation 1.17 J/m² (its joined cell's furthest atom, of Pd, moved 0.83 Å)"], "bonding": "shortest distance across 2.17 Å (Lu–O, the film's atom first); contacts within 1.17 times their covalent radii and 0.7 Å of both atoms' shortest: Lu–O 3.6 per nm² at 2.17–2.18 Å, Lu–Gd 3.6 per nm² at 3.88–3.91 Å", "structure": {"cell_A": [[7.429, 0.0, 0.0], [0.0, 7.512, 0.0], [0.0, 0.0, 50.4]], "symbols": "O Gd Gd O O O O O O Gd Gd Nb Nb O O O O O O O Gd Gd Gd Gd O O O O O O O Gd Gd Nb Nb O O O O O O O Gd Gd Gd Gd O O O O O O O Gd Gd Nb Nb O O O O O O O Gd Gd Gd Gd O O O O O O O Gd Gd Nb Nb O O O O O O Gd Gd O Pd Lu Pd Lu Pd Lu Pd Lu Pd Lu Pd Lu Pd Lu Pd Lu Pd Lu Pd Lu Pd Lu Pd Lu Pd Lu Pd Lu Pd Lu Pd Lu Pd Lu Pd Lu Pd Lu Pd Lu", "substrate_atoms": 88, "positions_from_the_learned_potential_A": [[7.34, 5.63, 7.07], [5.76, 5.65, 8.4], [1.55, 5.61, 8.33], [3.64, 5.62, 9.1], [5.79, 0.14, 9.43], [5.8, 3.64, 9.38], [1.54, 0.11, 9.33], [1.53, 3.6, 9.35], [7.4, 5.63, 9.98], [3.73, 3.89, 10.64], [3.46, 7.41, 10.6], [7.41, 3.69, 10.51], [7.36, 0.06, 10.52], [7.43, 1.88, 11.29], [1.55, 7.33, 11.89], [1.43, 4.0, 11.92], [6.2, 7.24, 12.03], [5.97, 3.97, 11.94], [3.72, 1.88, 11.7], [3.73, 5.66, 11.95], [1.72, 1.89, 12.99], [5.71, 1.87, 12.99], [1.94, 5.66, 13.34], [5.48, 5.61, 13.37], [0.0, 1.88, 14.36], [0.0, 5.63, 14.43], [2.26, 0.24, 14.49], [2.26, 3.52, 14.49], [5.17, 0.24, 14.49], [5.17, 3.52, 14.49], [3.71, 5.63, 15.1], [0.0, 3.76, 15.8], [0.0, 0.0, 15.8], [3.71, 3.76, 15.8], [3.71, 0.0, 15.8], [3.71, 1.88, 16.5], [5.17, 7.27, 17.1], [5.17, 3.99, 17.1], [2.26, 7.27, 17.1], [2.26, 3.99, 17.1], [0.0, 1.88, 17.16], [0.0, 5.63, 17.23], [5.44, 1.88, 18.24], [1.99, 1.88, 18.24], [5.7, 5.63, 18.62], [1.72, 5.63, 18.62], [3.71, 1.88, 19.64], [3.71, 5.63, 19.7], [5.97, 0.24, 19.76], [5.97, 3.52, 19.76], [1.46, 0.24, 19.76], [1.46, 3.52, 19.76], [0.0, 5.63, 20.37], [3.71, 3.76, 21.07], [3.71, 0.0, 21.07], [0.0, 3.76, 21.07], [0.0, 0.0, 21.07], [0.0, 1.88, 21.77], [1.46, 7.27, 22.37], [1.46, 3.99, 22.37], [5.97, 7.27, 22.37], [5.97, 3.99, 22.37], [3.71, 1.88, 22.43], [3.71, 5.63, 22.5], [1.77, 1.88, 23.42], [5.64, 1.88, 23.5], [2.0, 5.64, 23.83], [5.43, 5.62, 23.87], [0.01, 1.89, 24.74], [0.0, 5.62, 25.07], [2.22, 0.24, 24.95], [2.2, 3.54, 24.95], [5.21, 0.22, 25.11], [5.14, 3.5, 25.05], [3.67, 5.64, 25.58], [0.2, 3.63, 26.06], [0.19, 0.12, 26.02], [3.68, 3.83, 26.39], [3.73, 7.44, 26.42], [3.67, 1.88, 26.9], [4.94, 7.35, 27.85], [5.02, 4.02, 27.73], [2.01, 7.35, 27.49], [2.02, 3.82, 27.52], [7.33, 1.86, 27.46], [5.41, 1.98, 28.45], [1.85, 1.78, 28.47], [3.61, 1.94, 29.91], [6.57, 7.18, 43.33], [7.31, 1.91, 41.84], [6.57, 7.18, 40.03], [7.31, 1.92, 38.33], [6.57, 7.18, 36.6], [7.32, 1.92, 34.95], [6.53, 7.05, 33.08], [7.32, 1.91, 31.74], [0.63, 4.17, 43.33], [1.37, 6.42, 41.84], [0.63, 4.17, 40.03], [1.37, 6.43, 38.33], [0.63, 4.17, 36.6], [1.38, 6.43, 34.88], [0.64, 4.28, 33.09], [1.36, 6.49, 31.45], [3.6, 5.67, 43.33], [4.34, 0.41, 41.84], [3.6, 5.67, 40.03], [4.34, 0.42, 38.33], [3.6, 5.68, 36.6], [4.37, 0.4, 34.86], [3.62, 5.67, 32.95], [4.34, 0.51, 31.35], [5.08, 2.67, 43.33], [5.83, 4.92, 41.84], [5.08, 2.67, 40.03], [5.83, 4.93, 38.33], [5.08, 2.67, 36.6], [5.82, 4.93, 34.87], [5.03, 2.73, 33.19], [5.86, 4.86, 31.37], [2.11, 1.17, 43.33], [2.86, 3.42, 41.84], [2.11, 1.17, 40.03], [2.86, 3.42, 38.33], [2.11, 1.17, 36.6], [2.84, 3.44, 34.87], [2.18, 1.12, 33.21], [2.85, 3.32, 31.39]], "relaxed_positions_A": [[7.34, 5.63, 7.07], [5.76, 5.65, 8.4], [1.55, 5.61, 8.33], [3.64, 5.62, 9.1], [5.79, 0.14, 9.43], [5.8, 3.64, 9.38], [1.54, 0.11, 9.33], [1.53, 3.6, 9.35], [7.4, 5.63, 9.98], [3.73, 3.89, 10.64], [3.46, 7.41, 10.6], [7.41, 3.69, 10.51], [7.36, 0.06, 10.52], [7.43, 1.88, 11.29], [1.55, 7.33, 11.89], [1.43, 4.0, 11.92], [6.2, 7.24, 12.03], [5.97, 3.97, 11.94], [3.72, 1.88, 11.7], [3.73, 5.66, 11.95], [1.72, 1.89, 12.99], [5.71, 1.87, 12.99], [1.94, 5.66, 13.34], [5.48, 5.61, 13.37], [0.0, 1.88, 14.36], [0.0, 5.63, 14.43], [2.26, 0.24, 14.49], [2.26, 3.52, 14.49], [5.17, 0.24, 14.49], [5.17, 3.52, 14.49], [3.71, 5.63, 15.1], [0.0, 3.76, 15.8], [0.0, 0.0, 15.8], [3.71, 3.76, 15.8], [3.71, 0.0, 15.8], [3.71, 1.88, 16.5], [5.17, 7.27, 17.1], [5.17, 3.99, 17.1], [2.26, 7.27, 17.1], [2.26, 3.99, 17.1], [0.0, 1.88, 17.16], [0.0, 5.63, 17.23], [5.44, 1.88, 18.24], [1.99, 1.88, 18.24], [5.7, 5.63, 18.62], [1.72, 5.63, 18.62], [3.71, 1.88, 19.64], [3.71, 5.63, 19.7], [5.97, 0.24, 19.76], [5.97, 3.52, 19.76], [1.46, 0.24, 19.76], [1.46, 3.52, 19.76], [0.0, 5.63, 20.37], [3.71, 3.76, 21.07], [3.71, 0.0, 21.07], [0.0, 3.76, 21.07], [0.0, 0.0, 21.07], [0.0, 1.88, 21.77], [1.46, 7.27, 22.37], [1.46, 3.99, 22.37], [5.97, 7.27, 22.37], [5.97, 3.99, 22.37], [3.71, 1.88, 22.43], [3.71, 5.63, 22.5], [1.77, 1.88, 23.51], [5.67, 1.88, 23.49], [2.0, 5.64, 23.91], [5.42, 5.63, 23.93], [-0.01, 1.88, 24.91], [-0.01, 5.63, 25.14], [2.22, 0.23, 25.03], [2.21, 3.54, 25.02], [5.05, 0.25, 24.96], [5.03, 3.49, 24.96], [3.7, 5.64, 25.7], [0.18, 3.65, 26.25], [0.16, 0.11, 26.25], [3.74, 3.8, 26.43], [3.77, 7.48, 26.43], [3.73, 1.88, 27.07], [5.3, 7.39, 27.58], [5.29, 3.91, 27.57], [2.14, 7.38, 27.58], [2.14, 3.85, 27.59], [7.46, 1.88, 27.66], [5.5, 1.92, 28.61], [1.99, 1.83, 28.66], [3.76, 1.91, 30.18], [6.7, 7.16, 43.56], [7.44, 1.9, 42.06], [6.7, 7.16, 40.25], [7.44, 1.91, 38.55], [6.7, 7.17, 36.82], [7.44, 1.91, 35.21], [6.68, 7.09, 33.36], [7.45, 1.91, 32.0], [0.75, 4.16, 43.56], [1.5, 6.41, 42.06], [0.75, 4.16, 40.25], [1.5, 6.42, 38.55], [0.75, 4.16, 36.82], [1.51, 6.41, 35.13], [0.78, 4.24, 33.36], [1.49, 6.43, 31.75], [3.73, 5.66, 43.56], [4.47, 0.4, 42.06], [3.72, 5.66, 40.25], [4.47, 0.41, 38.55], [3.72, 5.67, 36.82], [4.48, 0.4, 35.13], [3.73, 5.66, 33.21], [4.45, 0.51, 31.69], [5.21, 2.66, 43.56], [5.95, 4.91, 42.06], [5.21, 2.66, 40.25], [5.95, 4.91, 38.55], [5.21, 2.66, 36.82], [5.94, 4.92, 35.13], [5.21, 2.7, 33.43], [5.98, 4.91, 31.74], [2.24, 1.15, 43.56], [2.98, 3.41, 42.06], [2.24, 1.15, 40.25], [2.98, 3.41, 38.55], [2.24, 1.16, 36.82], [2.98, 3.42, 35.12], [2.26, 1.12, 33.42], [3.03, 3.31, 31.69]], "largest_force_eV_per_A": 0.054}, "notes_on_the_results": {"known_limit": "An outer plane is only partly filled on Gd₃NbO₇(010) (which keeps O of a plane of O₆). Such a face's bare levels may be far from a real surface's, and so may the line-up where the crystals hardly bond. Against measurements of liquid metals on crystals with a gap, this method's works of separation did worse than predicting no change. They are those of ideal, clean faces, and can be many times the measured ones, above all on diamond, SiC and nitrides. Where our DFT code holds a lanthanide's 4f shell in the core, it uses pslibrary's PAW files with an added f projector. That projector was set by agreement with VASP, so a repeat in VASP isn't wholly independent. Where a line on other endings gives only their values, their warnings weren't printed. Such an ending may have a field, charge in its bands, next to no gap or rearranged atoms, as about half of those in a test of junctions did."}, "run_times": ["structure search with the learned potential PET-MAD and D3 (128 atoms): 416 s on 16 vCPUs (AMD EPYC).", "r²SCAN+rVV10 potentials and edges of a bulk crystal in our DFT code (22 atoms): 8 s on 16 vCPUs (AMD EPYC).", "HSE06 band edges of a bulk crystal in our DFT code (22 atoms): 48 s on 60 vCPUs (AMD EPYC).", "r²SCAN+rVV10 relaxation of a slab in our DFT code, 5 runs (40 to 128 atoms): 76 to 3,858 s each on 16 vCPUs (AMD EPYC, Intel Xeon).", "r²SCAN+rVV10 single point of a slab in our DFT code, 5 runs (40 to 128 atoms): 49 to 2,412 s each on 16 vCPUs (AMD EPYC, Intel Xeon)."]}